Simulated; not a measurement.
{"formula": "SrY2H8", "space_group": "Immm", "property": "orbital make-up of the electronic states", "method": {"name": "r²SCAN, with Löwdin's projections of the states", "program": "our DFT code", "known_error": "In our tests on 61 crystals, our DFT code and VASP agreed within 0.05 eV on a centre and 1 point on a share nine times in ten, but another choice of orbitals often changes a share by 10 to 60% of itself, and typically moves a centre by 0.1 eV, or by 0.3 for an early metal's d and 0.7 for a metal's p."}, "notes": ["Our DFT code projects the states on free atoms' orbitals, made orthogonal by Löwdin's method, and our own script averages over energy, so counts and shares are approximate.", "A shell's centre is the mean energy of the middle 80% of its filled states, over all its element's atoms, and its marks are the means around their 10% and 90% points. Its count includes its share of the bonds, so a formally empty shell has one too.", "Energies are from the valence-band top, and states are counted down to −12 eV, or −17 for Y 4d. A shell may have gaps between its marks, so its centre is a mean and needn't be a level. Weight in a distant band can pull a mark far out, and the centre too.", "The shares of the highest filled and the lowest empty state are means over any states that are degenerate with them. Those within 0.3 eV can differ, since a flatter band nearby can outweigh that state.", "The rest of the states lies in shells that aren't named, such as most elements' outer s, or in no orbital, as between the atoms. Most metals' empty p shells aren't projected on, so their neighbours' counts and shares take in part of that weight.", "The empty d shell of Sr is projected on for the shares, and not for the counts.", "The d shells of Sr and Y are wide enough to take in part of the neighbours' states, so their weight in the filled states can be too high.", "The remaining notes are on the crystal's structure and ground state.", "The gap in r²SCAN is typically 20 to 30% too narrow, by our tests."], "values": {"filled_shells": {"Y 4d": {"electrons_per_atom": 2.0, "centre_eV": -3.49, "lower_mark_eV": -4.9, "upper_mark_eV": -1.7}, "H 1s": {"electrons_per_atom": 1.3, "centre_eV": -3.62, "lower_mark_eV": -5.7, "upper_mark_eV": -1.6}}, "shares_within_0.3_eV_of_the_valence_band_top_percent": {"H 1s": 86, "Y 4d": 9, "Sr 4d": 3, "the rest": 2}, "shares_within_0.3_eV_of_the_conduction_band_bottom_percent": {"Y 4d": 67, "Sr 4d": 24, "H 1s": 5, "the rest": 4}, "shares_of_the_highest_filled_state_percent": {"H 1s": 95, "Y 4d": 3, "the rest": 3}, "shares_of_the_lowest_empty_state_percent": {"Y 4d": 49, "Sr 4d": 36, "H 1s": 11, "the rest": 4}}, "structure": {"cell": {"a": 3.69, "b": 5.481, "c": 11.204}, "sites": [["Sr", "2a", 0, 0, 0], ["Y", "4i", 0, 0, 0.3204], ["H", "4h", 0, 0.1999, 0.5], ["H", "4j", 0.5, 0, 0.1735], ["H", "8l", 0, 0.2813, 0.1633]], "relaxed_in": "r²SCAN", "starting_structure": "a guess, made by putting other elements into a known structure and scaling its cell"}, "ground_state": {"method": "r²SCAN", "program": "our DFT code", "energy_above_hull_meV_per_atom": 35, "magnetic_order": "none"}, "run_times": {"this_property": ["Our DFT code, r²SCAN single point with density of states, 2 runs (11 atoms, 7×7×7 k-mesh, 16×16×16 k-mesh for the density of states): 20 to 22 s each on 16 vCPUs (Intel Xeon).", "Of these, the runs added for the analysis of the shells (methods run: r²SCAN) used 5.9 vCPU-minutes.", "Of these, the runs added for the analysis of the band edges (methods run: r²SCAN) used 5.3 vCPU-minutes.", "A calculation may also rest on runs that weren't added for it."]}}